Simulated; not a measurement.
{"reaction": "MnCp2 + HBr → MnCpBr + CpH", "what": "Protolysis in the gas: the Br of HBr takes the place of Cp on Mn, and that leaves with its H.", "abbreviations": {"CpH": "cyclopentadiene, C5H6", "Cp": "cyclopentadienyl, C5H5"}, "about": "One reaction of two uncharged molecules in the gas. The first is a precursor for atomic layer or chemical vapour deposition, a fragment of one or the product of its earlier exchanges, and the other a co-reactant, etchant, by-product or radical that it may meet. Such reactions run where doses overlap, and are only analogues of those on a surface. The reaction was listed by rule, so the same pair may react faster in another way, and its molecules may never have been made. Each is taken as a monomer, though some, such as BH3 and many of Al's, dimerise. Formulas show which atoms are joined, and no multiple bonds.", "method": {"program": "PySCF 2.15.1, in Gaussian basis sets with density fitting. Elements beyond Kr have scalar-relativistic core potentials, and lighter ones no relativity.", "search": "The learned potential OrbMol-v2 searched each molecule's shapes, conformers and spins. It sought the path from random guesses with the bonds half made, and by drawing the free molecules together, and followed each saddle down on both sides. Isomers of one complex are taken to interconvert freely.", "structures": "The lowest few forms of each molecule and the lowest path's saddles were relaxed in ωB97X-D3(BJ), in def2-TZVP with def2-SVP on C and H. So were that path's intermediates, and the reactants' complex and the deepest one where the potential binds them by over 34 kJ/mol, in one whole spin. That functional also gave the harmonic vibrations (by finite differences), the dipoles, the Mayer bond orders and the Hirshfeld charges, whose free atoms are spherical, spin-restricted Hartree–Fock ones.", "energies": "Single points on those structures in def2-TZVPD, with no counterpoise correction. ωB97M-V is the main method, and each molecule has the spin that is lowest in it. Open shells are unrestricted, and so is a singlet saddle, pair's complex or molecule with a partly filled d shell, where ωB97X-D3(BJ) finds that lower. Those states were tested for stability only in that functional, from which the others start. The d⁰ molecules of Cr, Ru and Os were tested too, unless a doubt says otherwise, but are taken as open shells only where all four functionals prefer that by 8 kJ/mol or more, since exact exchange favours it. Other singlet molecules are restricted and untested. r²SCAN has no exact exchange, and usually puts barriers too low. Spin–orbit coupling is left out, but for the levels of free O, OH and halogen atoms, which are from separate first-order PBE0 runs in our DFT code.", "thermal_terms": "Ideal gases at 1 bar, of rigid rotors with unscaled harmonic vibrations, each in one conformer. The entropy of modes under about 100 cm⁻¹ is damped by Grimme's formula. All the methods share these terms.", "rates": "Transition-state theory from the free reactants over each saddle, with Eckart's tunnelling. That is in series with their meeting, as hard spheres 5 Å across, and with the products' parting, by detailed balance with such a meeting (or for a single product, with its falling apart at kT/h). They're forward rates, in the limit of high pressure, with any complex in a steady state. An error of 10 kJ/mol changes one eightfold at 300 °C. The shared entropies' error can be tenfold too, and isn't in the spread."}, "known_errors": ["Against measurements on small molecules, ωB97M-V missed three of our five marks. Its reaction enthalpies are off by 7 kJ/mol on average (8%) in 27 cases with no transition metal, which passed, and by 20 (24%) in 14 with one, which missed. Its 16 rates of abstraction are off threefold on average, which passed. Its 12 other rates are off twentyfold, and their changes between like cases by 106%, which missed. The worst are its only two of transition metals: Ti(NMe2)4 with NH3 is ten million times too slow, for no known reason, and Fe(CO)4 with H2, which changes spin, 20,000 times too fast. Its 20 activation energies are off by 7 kJ/mol (42%), which missed. In that order CCSD(T), which lacks that Ti case, is off by 6%, 16%, elevenfold, eightfold and 21%. Four more cases have no calculated rate. Nearly all the rates are of silanes and germanes, and none is of Mo, W, Ru, Rh or Ir, nor of an exchange between centres, a silylation, an addition to an oxo or a transfer of O.", "In 47 random cases with a rate, most of them small, a separate search from other random starts gave one over ten times higher in 1 (2%), by 300,000 times, and over ten times lower in 2.", "DFT refines only the potential's lowest saddle for a stage, unless that fails. "], "molecules": {"MnCp2": {"spin": "sextet", "other_spins_over_it_kJ_mol": {"doublet": {"ωB97M-V": 12.3, "PW6B95-D3(BJ)": 16.5, "PBE0-D3(BJ)": 40.4, "r²SCAN-D4": -11.2}}, "reacting_bonds": ["Mn–C 2.39 Å, order 0.28; summed over that group's 5 donor atoms, 1.41"], "charges_e": ["Mn +0.37"], "dipole_D": 0.06, "symmetry_number": 10}, "HBr": {"spin": "singlet", "reacting_bonds": ["H–Br 1.42 Å, order 0.99"], "dipole_D": 0.95, "symmetry_number": 1}, "MnCpBr": {"spin": "sextet", "reacting_bonds": ["Mn–Br 2.35 Å, order 0.98"], "charges_e": ["Mn +0.40"], "dipole_D": 3.36, "symmetry_number": 5}, "CpH": {"spin": "singlet", "reacting_bonds": ["H–C 1.11 Å, order 0.92"], "dipole_D": 0.49, "symmetry_number": 2}}, "reaction_enthalpy_at_298_K_kJ_mol": {"ωB97M-V": -61.4, "PW6B95-D3(BJ)": -59.9, "PBE0-D3(BJ)": -67.3, "r²SCAN-D4": -65.2, "range": "7.4 kJ/mol, 12% of their mean size", "signs": "agree"}, "of_which_zero_point_kJ_mol": 13.6, "reaction_entropy_at_298_K_J_mol_K": 15.4, "ωB97M-V_reaction_free_energy_at_1_bar_kJ_mol": {"100 °C": -67.6, "200 °C": -69.6, "300 °C": -71.4, "400 °C": -73.2}, "paths": [{"whole_spin": "sextet", "tries": 184, "path": "The lowest found. A lower one may exist.", "stages": [{"saddle_between": "the reactants' complex and the products' complex, by descents in DFT", "imaginary_mode_cm-1": "49i", "enthalpy_over_the_free_reactants_at_298_K_kJ_mol": {"ωB97M-V": 10.3, "PW6B95-D3(BJ)": 5.7, "PBE0-D3(BJ)": -2.8, "r²SCAN-D4": -5.3, "range": "15.6 kJ/mol, of values near zero", "signs": "differ"}, "of_which_zero_point_kJ_mol": 2.4, "entropy_at_298_K_J_mol_K": -142.1, "parting": ["Mn–C 2.33 Å, order 0.32; summed over that group's 5 donor atoms, 1.16", "H–Br 1.46 Å, order 0.83"], "forming": ["Mn–Br 2.89 Å, order 0.27", "H–C 1.96 Å, order 0.11"], "charge_on_the_first_reactants_atoms_e": -0.07, "spin_on_them": 4.94, "structure_Å": "Mn 0.00 0.00 0.00; C 2.08 0.39 -0.97; H 2.44 1.40 -0.78; C 1.17 0.00 -2.01; H 0.72 0.67 -2.75; C 1.01 -1.41 -1.95; H 0.39 -2.01 -2.62; C 1.82 -1.89 -0.89; H 2.00 -2.95 -0.66; C 2.47 -0.79 -0.28; H 3.17 -0.83 0.56; C -2.13 0.72 0.63; H -2.92 -0.03 0.74; C -1.87 1.49 -0.53; H -2.40 1.42 -1.48; C -0.80 2.38 -0.24; H -0.35 3.09 -0.93; C -0.39 2.15 1.10; H 0.41 2.68 1.63; C -1.22 1.13 1.65; H -1.18 0.75 2.67; Br -0.55 -2.45 1.43; H 0.55 -2.51 0.47"}], "lowest_complexes_found": [{"what": "the products' complex", "enthalpy_over_the_free_reactants_at_298_K_kJ_mol": {"ωB97M-V": -98.6, "PW6B95-D3(BJ)": -95.2, "PBE0-D3(BJ)": -101.7, "r²SCAN-D4": -100.4, "range": "6.5 kJ/mol, 7% of their mean size", "signs": "agree"}, "entropy_at_298_K_J_mol_K": -128.0, "parting": ["Mn–C 2.68 Å, order 0.13; summed over that group's 5 donor atoms, 0.38", "H–Br 4.47 Å, order 0.00"], "forming": ["Mn–Br 2.40 Å, order 0.86", "H–C 1.11 Å, order 0.91"], "charge_on_the_first_reactants_atoms_e": 0.26, "spin_on_them": 4.88}]}], "rates": {"°C": [100, 200, 300, 400], "log10_rate_constant_cm3_per_molecule_and_s": {"ωB97M-V": [-15.3, -14.8, -14.5, -14.2], "PW6B95-D3(BJ)": [-14.7, -14.3, -14.1, -13.9], "PBE0-D3(BJ)": [-13.5, -13.4, -13.3, -13.2], "r²SCAN-D4": [-13.1, -13.1, -13.1, -13.0], "range": [2.2, 1.7, 1.4, 1.2]}, "ωB97M-V_log10_chance_per_collision": [-5.8, -5.3, -5.0, -4.8], "ωB97M-V_limited_at_300_°C_by": "a saddle", "ωB97M-V_tunnelling_factor_at_the_highest_saddle": [1.0, 1.0, 1.0, 1.0]}, "doubts": ["Some of these results are doubtful; see the notes after them."], "notes_on_the_results": {"doubts": ["MnCp2 is lower as a doublet in r²SCAN-D4 (11 kJ/mol), but every method's values are for the sextet."]}, "run_times": ["search over shapes, conformers and spins, with the learned potential OrbMol-v2, 4 runs (2 to 21 atoms): 14 to 201 s each on 4 vCPUs (AMD EPYC).", "ωB97X-D3(BJ) relaxations and vibrations, and single points in four functionals, in PySCF, 2 runs (12 to 21 atoms): 663 to 6,559 s each on 8 vCPUs (AMD EPYC, Intel Xeon).", "ωB97X-D3(BJ) relaxations and vibrations, and single points in four functionals, in PySCF, 2 runs (2 to 11 atoms): 10 to 154 s each on 4 vCPUs (AMD EPYC).", "search for a reaction's path, with the learned potential OrbMol-v2, 2 runs (23 atoms): 1,148 to 1,526 s each on 16 vCPUs (AMD EPYC).", "ωB97X-D3(BJ) saddle search and vibrations, and single points in four functionals, in PySCF (23 atoms): 16,518 s on 8 vCPUs (Intel Xeon).", "ωB97X-D3(BJ) relaxation of a complex, its vibrations, and single points in four functionals, in PySCF (23 atoms): 6,094 s on 8 vCPUs (Intel Xeon)."]}